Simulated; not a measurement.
{"series": "Pairs of Sc on a site of Hf with a defect on a site of O in polar orthorhombic HfO2, at the charge +1", "what_changes": "the partner", "about": "These values are gathered from the members' own records, and the series may have further members that aren't given here. A pair of members is compared in the methods that have both. The methods disagree on it if two put it in opposite orders, each by more than any stated margin, and it's otherwise too close to tell if one is within that margin. Signs are counted likewise. A percentage is null where the mean size is within the margin. Agreement between methods doesn't show that they're right.", "quantities": [{"quantity": "the relaxation volume with the Fermi level tied to the conduction band's edge, in Å³", "methods_and_checks": ["Plane-wave PAW DFT, from supercells' stresses, with each method on its own lattice. Against measurements, and as a share of their mean size, HSE06 missed the volumes of 12 dopants in Si, Ge, GaAs and diamond by 20% on average, the pressure shifts of 16 levels in Si, Ge, GaAs and InP by 19%, and the traceless dipoles of 6 defects in Si and diamond by 26%, with every clear sign right. Most of those levels' shifts are largely the band's own. No other host was checked, and so no oxide or nitride."], "members": [{"member": "N on a site of O", "HSE06": 5.9, "DD-r²SCAN": 6.2, "r²SCAN": 6.3}, {"member": "a vacancy of O", "HSE06": 1.8, "DD-r²SCAN": 2.2, "r²SCAN": 2.2}], "agreement": {"margin": 0.7, "all methods": {"on_each_member's_sign": {"agree": 2, "disagree": 0}, "on_each_pair's_order": {"agree": 1, "disagree": 0}}, "DD-r²SCAN against HSE06": {"on_each_member's_sign": {"agree": 2, "disagree": 0}, "on_each_pair's_order": {"agree": 1, "disagree": 0}, "mean_difference": 0.35, "mean_absolute_difference_as_percent_of_the_mean_size": 9.1, "mean_absolute_difference_in_changes_between_members_as_percent_of_their_mean_size": 2.4}, "r²SCAN against HSE06": {"on_each_member's_sign": {"agree": 2, "disagree": 0}, "on_each_pair's_order": {"agree": 1, "disagree": 0}, "mean_difference": 0.4, "mean_absolute_difference_as_percent_of_the_mean_size": 10.4, "mean_absolute_difference_in_changes_between_members_as_percent_of_their_mean_size": 0.0}}}]}